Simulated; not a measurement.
{"formula": "NbRhSe4", "space_group": "Pmn2_1", "property": "Bader charges", "method": {"name": "r²SCAN+rVV10, with Bader's analysis of the density", "program": "our DFT code", "known_error": "In our tests on over 100 crystals, our DFT code's and VASP's mean charges of an element differed by 0.01 e in the median, and by about 0.3 e at most, in perchlorates, where our DFT code's match a calculation with all the electrons."}, "notes": ["Sites are numbered by element in the order of the structure's list, and are given only where an element's atoms differ by 0.05 e or more.", "A Bader charge is not an oxidation state: in a salt it's usually smaller, and in an alloy it also counts how the atoms share the space.", "Our own script averages the atoms' charges, and gives any maximum of the density on a bond between two like atoms of a non-metal or metalloid to those atoms."], "caution": "The crystal's structure or ground state is in some doubt; see the notes after the results.", "structure": {"cell": {"a": 3.58, "b": 11.828, "c": 12.318}, "sites": [["Rh", "2a", 0, 0.032, 0], ["Rh", "2a", 0, 0.2455, 0.4954], ["Nb", "2a", 0, 0.5511, 1.0017], ["Nb", "2a", 0, 0.7637, 0.496], ["Se", "2a", 0, 0.0627, 0.394], ["Se", "2a", 0, 0.1821, 0.8564], ["Se", "2a", 0, 0.3485, 0.1109], ["Se", "2a", 0, 0.394, 0.6412], ["Se", "2a", 0, 0.5614, 0.3887], ["Se", "2a", 0, 0.6967, 0.8606], ["Se", "2a", 0, 0.8492, 0.1008], ["Se", "2a", 0, 0.9117, 0.6353]], "relaxed_in": "r²SCAN+rVV10", "starting_structure": "a guess, made by putting other elements into another crystal's structure, and relaxing or resizing it with learned potentials"}, "values": {"mean_charges_e": {"Rh": 0.19, "Nb": 1.71, "Se": -0.48}, "charges_of_unlike_sites_e": {"Se1": -0.14, "Se2": -0.59, "Se3": -0.78, "Se4": -0.58, "Se5": -0.78, "Se6": -0.39, "Se7": -0.13, "Se8": -0.41}, "mean_basin_volumes_Å3": {"Rh": 14.9, "Nb": 12.8, "Se": 25.7}}, "ground_state": {"method": "r²SCAN+rVV10", "program": "our DFT code", "energy_above_hull_meV_per_atom": 0, "magnetic_order": "none"}, "notes_on_the_results": {"notes": ["The remaining notes are on the crystal's structure and ground state.", "In r²SCAN+rVV10, a gap as narrow as this crystal's is often half the real one, or less."]}, "run_times": {"this_property": ["Our DFT code, r²SCAN+rVV10 single point with Bader charges (24 atoms, 180 k-points): 1.8 min on 16 vCPUs (Intel Xeon)."]}}